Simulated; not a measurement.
{"material": "Fm-3m LaP(100) on F-43m TiCoSb(100)", "family": "junctions of semiconductors and insulators", "design": {"substrate": "TiCoSb", "film": "LaP", "fit": 1}, "method": "One abrupt interface between two stoichiometric slabs in vacuum, at 0 K, with the film strained to the substrate. Indices are on the axes of each space group's standard setting. Each crystal was relaxed beforehand in r²SCAN+rVV10 in VASP. The learned potential PET-MAD ranked its faces and endings, and with D3 chose the arrangement, and but for magnetic metals and some other magnets set the film's thinning and inner displacements and each slab's far face, which DFT holds as they are. r²SCAN+rVV10 in our DFT code (PAW, 480 eV, dipole correction) relaxed up to 6 Å on each side of the interface, and the same atoms of each slab alone, for up to three pairs of endings. The values are those of the pair with the highest work of separation less the cost of its two cuts, which is the potential's less what the bare slabs gain in DFT. Band edges are those of the unstrained bulk crystals in HSE06, plus any spin–orbit shift from r²SCAN in VASP, lined up by the atoms' potentials in each slab's middle, and followed to the interface along any field there.", "check_against_measurements": {"summary": "The valence offsets were compared with published measurements on 103 pairs, whatever face was measured, and the conduction offsets on 40, many of them derived from measured gaps. They were 0.91 and 0.93 eV off (root mean square). Half of the valence offsets were within 0.38 eV, but 19 missed by over 1 eV, and the worst by 3.9 eV. Sorted afterwards, those with a face that is said to be made neutral by a partly filled plane, or with a warning of a field, did no better than predicting no change, and those with a gap of over 6 eV were about 1.2 eV off. The work and the dipole are unchecked. About a fifth of the library was added after this comparison: most of its magnets, ordered alloys and semimetals, every crystal of over 24 atoms, and those with Pr, Nd or a noble gas.", "properties": {"valence offset": {"bar": "missed, with a mean error in a change of 0.92 eV, against a bar of 0.35 and 1.76 for predicting no change", "least_change_taken_as_resolved": "0.95 eV"}, "conduction offset": {"bar": "missed, with a mean error in a change of 0.70 eV, against a bar of 0.35 and 1.42 for predicting no change", "least_change_taken_as_resolved": "0.95 eV"}}}, "known_limit": "Our DFT code often warns that a k-mesh, which is shifted off Γ, lacks the crystal's symmetry. For 107 bulk crystals with that warning, the HSE06 gaps were within 0.1 eV of VASP's. Its effect on the slabs is untested.", "warnings": ["Nothing tests how far the two crystals would react in time, or whether this interface could be grown. Other faces, endings or oxygen contents can give very different values."], "caution": "Some of these results are doubtful; see the notes after them.", "substrate": {"formula": "TiCoSb", "space_group": "F-43m", "lattice_lengths_A": [5.84, 5.84, 5.84], "face": "(100)", "cells_in_the_ending": 2, "outer_planes_before_relaxing": "Co, Ti₂Sb₂ at 1.5 Å, Co₂ at 2.9 Å", "on_the_relaxed_bare_face": "each element's outermost atom lies at a depth of 0.0 Å for Co, 1.0 Å for Sb and 1.2 Å for Ti", "hse06_gap_eV": 1.4, "r2scan_rvv10_gap_without_spin_orbit_coupling_eV": 1.21, "spin_orbit_coupling_included": true, "bare_ionisation_energy_eV": 4.64, "bare_electron_affinity_eV": 3.24}, "film": {"formula": "LaP", "space_group": "Fm-3m", "lattice_lengths_A": [6.05, 6.05, 6.05], "face": "(100)", "cells_in_the_ending": 1, "outer_planes_before_relaxing": "LaP, LaP at 3.0 Å", "on_the_relaxed_bare_face": "each element's outermost atom lies at a depth of 0.0 Å for P and 0.0 Å for La", "note": "The lattice lengths are the unstrained crystal's, and the bare levels the strained film's.", "hse06_gap_eV": 0.07, "r2scan_rvv10_gap_without_spin_orbit_coupling_eV": 0.05, "spin_orbit_coupling_included": true, "bare_ionisation_energy_eV": 3.69, "bare_electron_affinity_eV": 3.62}, "fit": "2 cells of LaP(100) on 2 of TiCoSb(100), with [010] along [001], in 34.1 Å² and 80 atoms; the film is strained by −3.5% and −3.5% in the plane and +0.5% along its normal", "values": {"valence_offset_eV": 0.34, "conduction_offset_eV": -0.98, "work_of_separation_J_per_m2": 2.54, "shortest_distance_across_A": 2.32, "interface_dipole_eV": -0.6, "alignment": "straddling (type I), with the lower conduction edge in LaP and the higher valence edge in LaP"}, "standard_errors": {}, "definitions": {"valence_offset_eV": "The film's valence edge less the substrate's.", "conduction_offset_eV": "The film's conduction edge less the substrate's.", "work_of_separation_J_per_m2": "The energy to part the interface into two relaxed slabs, with the film still strained.", "shortest_distance_across_A": "The shortest distance between an atom of the substrate and one of the film.", "interface_dipole_eV": "How far joining raises the film's levels against the substrate's, from where a common vacuum level puts them."}, "search": ["the learned potential PET-MAD, with D3's dispersion, relaxed 32 placings, and has a work of separation of 2.52 J/m² for this one", "TiCoSb(100) is made neutral by a partly filled outer plane, and ends, before relaxing and in 2 cells of its face, in Co, Ti₂Sb₂ at 1.5 Å, Co₂ at 2.9 Å", "LaP ends, before relaxing and in one cell of its face, in LaP, LaP at 3.0 Å"], "other_endings": [], "bonding": "shortest distance across 2.32 Å (P–Co, the film's atom first); contacts within 1.17 times their covalent radii and 0.7 Å of both atoms' shortest: P–Co 5.9 per nm² at 2.32 Å, P–Ti 5.9 per nm² at 2.56 Å, La–Co 5.9 per nm² at 2.84 Å, La–Sb 5.9 per nm² at 3.21 Å", "structure": {"cell_A": [[4.129, 4.129, 0.0], [-4.129, 4.129, 0.0], [0.0, 0.0, 60.48]], "symbols": "Co Ti Sb Ti Sb Co Co Ti Sb Ti Sb Co Co Ti Sb Ti Sb Co Co Ti Sb Ti Sb Co Co Ti Sb Ti Sb Co Co Ti Sb Ti Sb Co Co Ti Sb Ti Sb Co Co Ti Sb Ti Sb Co La P La P La P La P La P La P La P La P La P La P La P La P La P La P La P La P", "substrate_atoms": 48, "positions_from_the_learned_potential_A": [[0.0, 6.2, 7.4], [-1.87, 6.2, 8.68], [-0.0, 3.93, 8.43], [1.87, 6.2, 8.68], [-0.0, 0.21, 8.43], [-2.07, 4.13, 10.02], [2.06, 4.13, 10.02], [-4.13, 4.13, 11.43], [2.06, 6.19, 11.5], [0.0, 4.13, 11.43], [-2.06, 6.19, 11.5], [0.0, 6.19, 12.92], [0.0, 2.06, 12.92], [-2.06, 6.19, 14.38], [0.0, 4.13, 14.38], [2.06, 6.19, 14.38], [0.0, 0.0, 14.38], [-2.06, 4.13, 15.84], [2.06, 4.13, 15.84], [-0.0, 0.0, 17.3], [2.06, 6.19, 17.3], [0.0, 4.13, 17.3], [-2.06, 6.19, 17.3], [0.0, 6.19, 18.76], [0.0, 2.06, 18.76], [2.06, 2.06, 20.22], [0.0, 4.13, 20.22], [-2.06, 2.06, 20.22], [0.0, 0.0, 20.22], [-2.06, 4.13, 21.68], [2.06, 4.13, 21.68], [-0.0, 0.0, 23.14], [-2.06, 2.06, 23.14], [0.0, 4.13, 23.14], [2.06, 2.06, 23.14], [0.0, 6.19, 24.6], [0.0, 2.06, 24.6], [2.06, 2.07, 26.03], [-0.0, 4.13, 26.06], [-2.06, 2.06, 26.03], [-0.0, 8.26, 26.06], [-2.07, 4.13, 27.5], [2.07, 4.13, 27.49], [4.12, 4.13, 29.06], [2.02, 6.19, 28.89], [-0.01, 4.13, 29.06], [-2.04, 6.19, 28.88], [-0.01, 2.06, 30.29], [4.11, 4.13, 53.03], [2.05, 6.19, 53.08], [2.05, 6.19, 50.06], [4.11, 4.12, 50.1], [4.11, 4.11, 47.07], [2.05, 6.18, 47.07], [2.05, 6.18, 44.03], [4.11, 4.11, 44.03], [4.11, 4.11, 40.99], [2.05, 6.18, 40.99], [2.05, 6.18, 37.94], [4.11, 4.11, 37.94], [-0.02, 0.02, 34.98], [2.02, 6.19, 34.97], [1.9, 6.19, 32.04], [-0.01, 0.16, 31.63], [-0.02, 4.13, 53.03], [2.05, 2.06, 53.08], [2.05, 2.06, 50.06], [-0.02, 4.12, 50.1], [-0.02, 4.11, 47.07], [2.05, 2.05, 47.07], [2.05, 2.05, 44.03], [-0.02, 4.11, 44.03], [-0.02, 4.11, 40.99], [2.05, 2.05, 40.99], [2.05, 2.05, 37.94], [-0.02, 4.11, 37.94], [-0.02, 4.1, 34.98], [-2.06, 6.19, 34.97], [-1.92, 6.19, 32.04], [-0.01, 3.96, 31.63]], "relaxed_positions_A": [[0.0, 6.2, 7.4], [-1.87, 6.2, 8.68], [-0.0, 3.93, 8.43], [1.87, 6.2, 8.68], [-0.0, 0.21, 8.43], [-2.07, 4.13, 10.02], [2.06, 4.13, 10.02], [-4.13, 4.13, 11.43], [2.06, 6.19, 11.5], [0.0, 4.13, 11.43], [-2.06, 6.19, 11.5], [0.0, 6.19, 12.92], [0.0, 2.06, 12.92], [-2.06, 6.19, 14.38], [0.0, 4.13, 14.38], [2.06, 6.19, 14.38], [0.0, 0.0, 14.38], [-2.06, 4.13, 15.84], [2.06, 4.13, 15.84], [0.0, 0.0, 17.3], [2.06, 6.19, 17.3], [0.0, 4.13, 17.3], [-2.06, 6.19, 17.3], [0.0, 6.19, 18.76], [0.0, 2.06, 18.76], [2.06, 2.06, 20.22], [0.0, 4.13, 20.22], [-2.06, 2.06, 20.22], [0.0, 0.0, 20.22], [-2.06, 4.13, 21.68], [2.06, 4.13, 21.68], [0.0, 0.0, 23.14], [-2.06, 2.06, 23.14], [0.0, 4.13, 23.14], [2.06, 2.06, 23.14], [0.0, 6.19, 24.6], [0.0, 2.06, 24.6], [2.06, 2.06, 26.04], [-0.0, 4.13, 26.08], [-2.06, 2.06, 26.04], [-0.0, 8.26, 26.08], [-2.07, 4.13, 27.51], [2.06, 4.13, 27.51], [4.13, 4.09, 29.12], [2.06, 6.19, 28.9], [-0.0, 4.17, 29.12], [-2.07, 6.19, 28.9], [-0.0, 2.06, 30.34], [4.12, 4.14, 53.2], [2.06, 6.2, 53.25], [2.06, 6.2, 50.23], [4.12, 4.13, 50.27], [4.12, 4.13, 47.24], [2.05, 6.19, 47.24], [2.05, 6.19, 44.2], [4.12, 4.13, 44.2], [4.12, 4.13, 41.15], [2.05, 6.19, 41.15], [2.05, 6.19, 38.11], [4.12, 4.13, 38.11], [-0.01, 0.02, 35.1], [2.04, 6.19, 35.05], [1.9, 6.19, 32.11], [-0.01, 0.16, 31.68], [-0.01, 4.14, 53.2], [2.06, 2.07, 53.25], [2.06, 2.07, 50.23], [-0.01, 4.13, 50.27], [-0.01, 4.13, 47.24], [2.05, 2.06, 47.24], [2.05, 2.06, 44.2], [-0.01, 4.13, 44.2], [-0.01, 4.13, 41.15], [2.05, 2.06, 41.15], [2.05, 2.06, 38.11], [-0.01, 4.13, 38.11], [-0.01, 4.1, 35.1], [-2.06, 6.19, 35.05], [-1.91, 6.19, 32.11], [-0.01, 3.96, 31.68]], "largest_force_eV_per_A": 0.018}, "notes_on_the_results": {"warnings": ["The slab of TiCoSb carries a field, by which its levels are put 0.30 eV higher at the interface than in its middle. The values are less sure for that.", "Alone, the slab of TiCoSb has states deep in its gap, as a face that isn't fully reconstructed does. Its bare levels, the dipole and the work may therefore be far from a real surface's, and so may the line-up where the crystals hardly bond.", "In the slab of LaP, the elements' potentials have shifted from the bulk's by amounts that differ by 0.27 eV, and their mean places its edges.", "r²SCAN all but closes LaP's gap, so its edges are less sure.", "The joined cell has next to no gap in r²SCAN, so the offsets depend on how the states there are filled."]}, "run_times": ["structure search with the learned potential PET-MAD and D3 (80 atoms): 123 s on 16 vCPUs (AMD EPYC).", "r²SCAN+rVV10 potentials and edges of a bulk crystal in our DFT code, 2 runs (2 to 3 atoms): 5 to 10 s each on 16 vCPUs (AMD EPYC, Intel Xeon).", "HSE06 band edges of a bulk crystal in our DFT code, 2 runs (2 to 3 atoms): 6 to 9 s each on 16 vCPUs (AMD EPYC).", "r²SCAN+rVV10 relaxation of a slab in our DFT code, 3 runs (32 to 80 atoms): 70 to 569 s each on 16 vCPUs (Intel Xeon).", "r²SCAN+rVV10 single point of a slab in our DFT code, 3 runs (32 to 80 atoms): 29 to 214 s each on 16 vCPUs (Intel Xeon)."]}